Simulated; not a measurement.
{"series": "Local modes of Cl_O–H_i in monoclinic ZrO₂, by charge", "what_changes": "the charge", "about": "These values are gathered from the members' own records, and the series may have further members that aren't given here. A pair of members is compared in the methods that have both. The methods disagree on it if two put it in opposite orders, each by more than any stated margin, and it's otherwise too close to tell if one is within that margin. Signs are counted likewise. A percentage is null where the mean size is within the margin. Agreement between methods doesn't show that they're right.", "quantities": [{"quantity": "the harmonic wavenumber of the highest local vibrational mode of the defect's light atoms and their neighbours, in cm⁻¹", "methods_and_checks": ["Plane-wave PAW DFT in VASP, by finite displacements, in cells of 64 to 224 sites. Each method relaxes the defect itself, on one fixed lattice. A mode counts as local only outside the host's phonon bands, so a defect with none may still vibrate faster than one whose mode lies in a gap between them. Another method's value is for the mode that is highest in r²SCAN, though it may not be that method's own highest. It's r²SCAN's value times their ratio, which may be from a smaller cell or fewer k-points. A small v is a vacancy. For modes of H, r²SCAN passed a check against 43 measured lines, mostly stretches, in Si, Ge, III–V and II–VI compounds and oxides. Taking the anharmonic fundamental where one is given, it was 3.3% off on average and 12% at worst, and its changes between defects in one host were 15% off, with the right sign in all 61 that were over 3%. Ten of those stretches have only a harmonic value, which was 5% too high on average. With the same anharmonic shifts, HSE06 was about 4% off (mostly too high), PBEsol 6% (mostly too low) and RPBE 3%."], "members": [{"member": "-1", "note": "In r²SCAN it lies 91% above the host's phonon bands. The light atom with the largest share is H (98%), which is nearest to Zr at 1.94 Å and Zr at 2.10 Å.", "r²SCAN": 1543.0, "HSE06": 1558.0, "PBEsol": 1497.0, "RPBE": 1537.0}, {"member": "0", "note": "In r²SCAN it lies 89% above the host's phonon bands. The light atom with the largest share is H (98%), which is nearest to Zr at 1.95 Å and Zr at 2.13 Å.", "r²SCAN": 1525.0, "HSE06": 1530.0, "PBEsol": 1477.0, "RPBE": 1519.0}, {"member": "+2", "note": "In r²SCAN it lies 342% above the host's phonon bands. The light atom with the largest share is H (94%), which is nearest to O at 0.97 Å and Zr at 2.46 Å.", "r²SCAN": 3565.0, "HSE06": 3620.0, "PBEsol": 3341.0, "RPBE": 3491.0}], "agreement": {"margin": 10.0, "all methods": {"on_each_member's_sign": {"agree": 3, "disagree": 0}, "on_each_pair's_order": {"agree": 3, "disagree": 0}}, "HSE06 against r²SCAN": {"on_each_member's_sign": {"agree": 3, "disagree": 0}, "on_each_pair's_order": {"agree": 3, "disagree": 0}, "mean_difference": 25.0, "mean_absolute_difference_as_percent_of_the_mean_size": 1.1, "mean_absolute_difference_in_changes_between_members_as_percent_of_their_mean_size": 2.5}, "PBEsol against r²SCAN": {"on_each_member's_sign": {"agree": 3, "disagree": 0}, "on_each_pair's_order": {"agree": 3, "disagree": 0}, "mean_difference": -106.0, "mean_absolute_difference_as_percent_of_the_mean_size": 4.8, "mean_absolute_difference_in_changes_between_members_as_percent_of_their_mean_size": 8.7}, "RPBE against r²SCAN": {"on_each_member's_sign": {"agree": 3, "disagree": 0}, "on_each_pair's_order": {"agree": 3, "disagree": 0}, "mean_difference": -28.7, "mean_absolute_difference_as_percent_of_the_mean_size": 1.3, "mean_absolute_difference_in_changes_between_members_as_percent_of_their_mean_size": 3.3}}}]}